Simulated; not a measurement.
{"formula": "Mg2Rh3", "space_group": "C2/m", "property": "orbital make-up of the electronic states", "method": {"name": "r²SCAN, with Löwdin's projections of the states", "program": "our DFT code", "known_error": "In our tests on 61 crystals, our DFT code and VASP agreed within 0.05 eV on a centre and 1 point on a share nine times in ten, but another choice of orbitals often changes a share by 10 to 60% of itself, and typically moves a centre by 0.1 eV, or by 0.3 for an early metal's d and 0.7 for a metal's p."}, "notes": ["Our DFT code projects the states on free atoms' orbitals, made orthogonal by Löwdin's method, and our own script averages over energy, so counts and shares are approximate.", "A shell's centre is the mean energy of the middle 80% of its filled states, over all its element's atoms, and its marks are the means around their 10% and 90% points. Its count includes its share of the bonds, so a formally empty shell has one too.", "Energies are from the Fermi level, and states are counted down to −12 eV. A shell may have gaps between its marks, so its centre is a mean and needn't be a level. Weight in a distant band can pull a mark far out, and the centre too.", "Densities of states are of both spins, and are converged to about 5%, except beside narrow peaks and in dips. Those at the Fermi level are averaged over about 0.1 eV, so beside a steep edge they take in its tail.", "The rest of the states lies in shells that aren't named, such as most elements' outer s, or in no orbital, as between the atoms. Most metals' empty p shells aren't projected on, so their neighbours' counts and shares take in part of that weight."], "values": {"filled_shells": {"Rh 4d": {"electrons_per_atom": 8.4, "centre_eV": -2.83, "lower_mark_eV": -4.9, "upper_mark_eV": -0.7}}, "states_at_the_fermi_level_per_eV_per_atom": 0.51, "mean_states_per_eV_per_atom_in_ranges_from_the_fermi_level": {"−1.5 to 0 eV": 0.92, "−0.3 to 0 eV": 0.56, "0 to 0.3 eV": 0.59, "0 to 1.5 eV": 0.58}, "shares_at_the_fermi_level_percent": {"Rh 4d": 81, "the rest": 19}, "states_at_the_fermi_level_per_eV_per_atom_of_its_element": {"Rh 4d": 0.68}}, "structure": {"cell": {"a": 18.556, "b": 5.105, "c": 8.472, "beta": 97.02}, "sites": [["Mg", "4i", 0.0215, 0, 0.6826], ["Mg", "4i", 0.2792, 0, 0.5841], ["Mg", "4i", 0.29, 0, 0.9434], ["Mg", "4i", 0.4218, 0, 0.5009], ["Mg", "4i", 0.4444, 0, 0.1139], ["Rh", "2a", 0, 0, 0], ["Rh", "4i", 0.1302, 0, 0.4714], ["Rh", "4i", 0.1361, 0, 0.9694], ["Rh", "4i", 0.2157, 0, 0.2431], ["Rh", "8j", 0.0907, 0.2642, 0.2044], ["Rh", "8j", 0.1684, 0.2509, 0.7311]], "relaxed_in": "r²SCAN", "starting_structure": "a guess, made by putting other elements into another crystal's structure, and relaxing or resizing it with learned potentials"}, "ground_state": {"method": "r²SCAN", "program": "our DFT code", "energy_above_hull_meV_per_atom": 34, "magnetic_order": "none"}, "notes_on_the_results": {"notes": ["Within 1.5 eV of the Fermi level the density of states, per eV and atom and averaged over about 0.1 eV, is highest (1.22) at −0.85 eV. Within 1.5 eV of the Fermi level it is lowest (0.43) at +1.25 eV."]}, "run_times": {"this_property": ["Our DFT code, r²SCAN single point with density of states (25 atoms, 245 k-points, 1,568-point k-mesh for the density of states): 8.0 min on 16 vCPUs (Intel Xeon)."]}}